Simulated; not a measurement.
{"formula": "Cs2USe3", "space_group": "C2/m", "property": "magnetic ordering temperature, exchange couplings and magnons", "method": {"name": "r²SCAN linear response, with a classical Monte Carlo", "program": "The DFT code and UppASD 6.0.2", "known_error": "Our tests had too few crystals with such spins to give its error."}, "notes": ["The spins are turned slightly, with all the electrons free to relax, and the energy is mapped on E = −Σ J e·e over pairs of unit vectors, so a positive J favours parallel spins.", "The response is on a k-mesh of 63 points, with 132 empty bands and a smearing of 0.05 eV.", "The Curie–Weiss temperature is much rougher than an ordering temperature, and can have the wrong sign where couplings compete.", "With the same couplings, quantum spins S would have mean-field and Curie–Weiss temperatures (S + 1)/S times as large as these classical ones.", "The remaining notes are on the crystal's structure and ground state.", "A partly filled 5f shell has several states in r²SCAN, and a calculation can end in one that is up to 0.1 eV per atom above the lowest, with another gap and another ranking of the magnetic orders.", "The ground state's moments on uranium are the spins alone, without the orbital moments that spin–orbit coupling brings. The real moments on uranium, and their order, may be quite different, or they may vanish.", "r²SCAN puts the filled 5f levels of uranium too high and the empty ones too low, so the real gap may be much wider than r²SCAN's.", "r²SCAN+rVV10 can choose the wrong magnetic order, or give one to a crystal that really has none."], "caution": "Some of these results are doubtful; see the notes after them.", "structure": {"cell": {"a": 7.761, "b": 13.379, "c": 8.752, "beta": 107.41}, "sites": [["Cs", "2a", 0, 0, 0], ["Cs", "2d", 0, 0.5, 0.5], ["Cs", "4g", 0, 0.3531, 0], ["U", "4h", 0, 0.1681, 0.5], ["Se", "4i", 0.1723, 0, 0.6898], ["Se", "8j", 0.2342, 0.1975, 0.3016]], "relaxed_in": "r²SCAN+rVV10", "starting_structure": "a guess, made by putting other elements into another crystal's structure, and relaxing or resizing it with learned potentials"}, "values": {"neel_temperature_K": null}, "ground_state": {"method": "r²SCAN+rVV10", "program": "dft", "energy_above_hull_meV_per_atom": 0, "magnetic_order": "antiferromagnetic"}, "notes_on_the_results": {"notes": ["Because of the f moments of U, none of the figures below is given as a value.", "In this calculation it is an insulator. Its spins are U 2.01 μB, with what they induce around them. Spin–orbit coupling is left out, and the functional describes the f moments of U badly, so what follows may be far from the truth.", "The chief couplings in meV, each with the first atom's number of such neighbours and how their spins lie: U–U −0.73 (2 at 4.46 Å, opposed), −1.10 (1 at 4.50 Å, opposed), +0.04 (4 at 7.73 Å, parallel).", "All of one atom's couplings add up to: U +2.72 meV. In such a sum each counts as positive where it favours this order. The model fades them out between 7 and 14 Å, and each sum is of the faded ones, though the chief couplings are given whole. In the model, parallel spins lie 2.6 meV per spin above this order, with the structure held.", "In the model this order is stable against every small turn, so no spiral, canting or other order lies lower.", "In a classical Monte Carlo (UppASD) it orders at 4.1 K, against 11 K in mean field. In one direction its order has next to no stiffness, since its layers or chains are hardly coupled or since couplings cancel, and a lone layer or chain of such spins never quite orders. So the Monte Carlo's figure is only an estimate: the temperature at which the order spreads across the finite sample that was simulated, or across one of its layers. Whether and where the real crystal orders would depend on its anisotropy and on quantum fluctuations, which are left out. The Curie–Weiss temperature is −9.3 K for these classical spins.", "Magnons, by UppASD's linear spin-wave theory without anisotropy: their band is 2.8 meV wide, and long waves travel at 1.4 km/s in the fastest direction and 0.12 in the slowest.", "In our tests this response put near neighbours' couplings up to about 4 meV too far in favour of the order that it started from. With couplings as weak as these, that can decide whether the order is stable, and raise its temperature and its magnons' energies and speeds."]}, "run_times": {"this_property": ["r²SCAN single point (12 atoms, 36 k-points, spin-polarised, light settings): 36 s on 4 vCPUs (Intel Xeon).", "r²SCAN single point with exchange couplings (12 atoms, 63 k-points, spin-polarised): 8.2 min on 32 vCPUs (Intel Xeon).", "UppASD, classical Heisenberg Monte Carlo temperature scan with the model's ground state and spin waves (2 spins and 56 couplings per cell, supercells of some thousands of spins): 28 s on 16 vCPUs (AMD EPYC).", "Together these used 4.6 vCPU-hours."]}}